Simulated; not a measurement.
{"material": "P4mm PbTiO₃(100) on P6₃mc CdSe(0001)A", "family": "junctions of semiconductors and insulators", "design": {"substrate": "CdSe", "film": "PbTiO3", "fit": 1}, "method": "One abrupt interface between two stoichiometric slabs in vacuum, at 0 K, with the film strained to the substrate. Indices are on the axes of each space group's standard setting. Each crystal was relaxed beforehand in r²SCAN+rVV10 in VASP. The learned potential PET-MAD ranked its faces and endings, and with D3 chose the arrangement, and but for magnetic metals and some other magnets set the film's thinning and inner displacements and each slab's far face, which DFT holds as they are. r²SCAN+rVV10 in our DFT code (PAW, 480 eV, dipole correction) relaxed up to 6 Å on each side of the interface, and the same atoms of each slab alone, for up to three pairs of endings. The values are those of the pair with the highest work of separation less the cost of its two cuts, which is the potential's less what the bare slabs gain in DFT. Band edges are those of the unstrained bulk crystals in HSE06, plus any spin–orbit shift from r²SCAN in VASP, lined up by the atoms' potentials in each slab's middle, and followed to the interface along any field there.", "check_against_measurements": {"summary": "The valence offsets were compared with published measurements on 103 pairs, whatever face was measured, and the conduction offsets on 40, many of them derived from measured gaps. They were 0.91 and 0.93 eV off (root mean square). Half of the valence offsets were within 0.38 eV, but 19 missed by over 1 eV, and the worst by 3.9 eV. Sorted afterwards, those with a face that is said to be made neutral by a partly filled plane, or with a warning of a field, did no better than predicting no change, and those with a gap of over 6 eV were about 1.2 eV off. The work and the dipole are unchecked. About a fifth of the library was added after this comparison: most of its magnets, ordered alloys and semimetals, every crystal of over 24 atoms, and those with Pr, Nd or a noble gas.", "properties": {"valence offset": {"bar": "missed, with a mean error in a change of 0.92 eV, against a bar of 0.35 and 1.76 for predicting no change", "least_change_taken_as_resolved": "0.95 eV"}, "conduction offset": {"bar": "missed, with a mean error in a change of 0.70 eV, against a bar of 0.35 and 1.42 for predicting no change", "least_change_taken_as_resolved": "0.95 eV"}}}, "warnings": ["Nothing tests how far the two crystals would react in time, or whether this interface could be grown. Other faces, endings or oxygen contents can give very different values."], "caution": "Some of these results are doubtful; see the notes after them.", "substrate": {"formula": "CdSe", "space_group": "P6_3mc", "lattice_lengths_A": [4.328, 4.328, 7.049], "face": "(0001)A", "cells_in_the_ending": 4, "outer_planes_before_relaxing": "Cd₃, Se₄ at 0.9 Å", "on_the_relaxed_bare_face": "each element's outermost atom lies at a depth of 0.0 Å for Se and 0.0 Å for Cd", "hse06_gap_eV": 1.46, "r2scan_rvv10_gap_without_spin_orbit_coupling_eV": 1.08, "spin_orbit_coupling_included": true, "bare_ionisation_energy_eV": 5.75, "bare_electron_affinity_eV": 4.29}, "film": {"formula": "PbTiO3", "space_group": "P4mm", "lattice_lengths_A": [3.895, 3.895, 4.133], "face": "(100)", "cells_in_the_ending": 1, "outer_planes_before_relaxing": "TiO₂, PbO at 1.9 Å", "on_the_relaxed_bare_face": "each element's outermost atom lies at a depth of 0.0 Å for O, 0.3 Å for Ti and 1.9 Å for Pb", "note": "The lattice lengths are the unstrained crystal's, and the bare levels the strained film's.", "hse06_gap_eV": 2.86, "r2scan_rvv10_gap_without_spin_orbit_coupling_eV": 2.0, "spin_orbit_coupling_included": true, "bare_ionisation_energy_eV": 6.19, "bare_electron_affinity_eV": 3.34}, "fit": "4 cells of PbTiO₃(100) on 4 of CdSe(0001)A, with [021] along [11-20], in 64.9 Å² and 156 atoms; the film is strained by +4.7% and −3.8% in the plane and +0.7% along its normal", "values": {"valence_offset_eV": -0.81, "conduction_offset_eV": 0.59, "work_of_separation_J_per_m2": 0.72, "shortest_distance_across_A": 2.36, "interface_dipole_eV": -0.36, "alignment": "straddling (type I), with the lower conduction edge in CdSe and the higher valence edge in CdSe"}, "standard_errors": {}, "definitions": {"valence_offset_eV": "The film's valence edge less the substrate's.", "conduction_offset_eV": "The film's conduction edge less the substrate's.", "work_of_separation_J_per_m2": "The energy to part the interface into two relaxed slabs, with the film still strained.", "shortest_distance_across_A": "The shortest distance between an atom of the substrate and one of the film.", "interface_dipole_eV": "How far joining raises the film's levels against the substrate's, from where a common vacuum level puts them."}, "search": ["the learned potential PET-MAD, with D3's dispersion, relaxed 64 placings of 4 pairs of endings, and has a work of separation of 0.73 J/m² for this one", "CdSe(0001)A is made neutral by a partly filled outer plane, and ends, before relaxing and in 4 cells of its face, in Cd₃, Se₄ at 0.9 Å", "PbTiO₃ ends, before relaxing and in one cell of its face, in TiO₂, PbO at 1.9 Å"], "other_endings": ["in the same DFT with PbTiO₃ ending in PbO, TiO₂ at 1.9 Å, which ranks 0.18 J/m² behind: valence offset −0.46 eV, conduction offset +0.94 eV, dipole −1.10 eV and work of separation 0.56 J/m², with a bare ionisation energy of 5.11 eV for PbTiO₃ and O–Cd nearest across (its joined cell's furthest atom, of Cd, moved 0.99 Å; less sure, for a field in a slab)", "in the same DFT with CdSe ending in Se, Cd₄ at 2.7 Å, which ranks 0.73 J/m² behind: valence offset +0.25 eV, conduction offset +1.65 eV, dipole +0.29 eV and work of separation 0.28 J/m², with a bare ionisation energy of 6.15 eV for CdSe and Ti–Se nearest across (its joined cell's furthest atom, of Se, moved 2.79 Å; less sure, for a field in a slab, a rearranged joined cell and a rearranged bare slab)"], "bonding": "shortest distance across 2.36 Å (O–Cd, the film's atom first); contacts within 1.17 times their covalent radii and 0.7 Å of both atoms' shortest: O–Cd 3.1 per nm² at 2.36–2.39 Å, Ti–Se 6.2 per nm² at 2.88–3.01 Å, Ti–Cd 1.5 per nm² at 3.15 Å", "structure": {"cell_A": [[8.657, 0.0, 0.0], [-4.328, 7.497, 0.0], [0.0, 0.0, 56.0]], "symbols": "Cd Se Se Se Se Cd Cd Cd Cd Se Se Se Se Cd Cd Cd Cd Se Se Se Se Cd Cd Cd Cd Se Se Se Se Cd Cd Cd Cd Se Se Se Se Cd Cd Cd Cd Se Se Se Se Cd Cd Cd Cd Se Se Se Se Cd Cd Cd Pb O Ti O O Pb O Ti O O Pb O Ti O O Pb O Ti O O Pb O Ti O O Pb O Ti O O Pb O Ti O O Pb O Ti O O Pb O Ti O O Pb O Ti O O Pb O Ti O O Pb O Ti O O Pb O Ti O O Pb O Ti O O Pb O Ti O O Pb O Ti O O Pb O Ti O O Pb O Ti O O Pb O Ti O O Pb O Ti O O", "substrate_atoms": 56, "positions_from_the_learned_potential_A": [[6.49, 3.73, 6.8], [6.5, 1.34, 7.82], [4.42, 4.94, 7.83], [2.17, 1.25, 7.59], [-0.09, 4.95, 7.81], [2.17, 6.24, 8.49], [4.15, 2.38, 8.79], [-2.16, 6.46, 8.79], [0.19, 2.4, 8.79], [2.16, 6.25, 11.21], [4.32, 2.49, 11.41], [-2.16, 6.26, 11.41], [0.01, 2.49, 11.41], [6.49, 1.25, 12.22], [4.33, 5.0, 12.22], [2.16, 1.25, 12.22], [0.0, 5.0, 12.22], [6.49, 1.25, 14.87], [4.33, 5.0, 14.87], [2.16, 1.25, 14.87], [0.0, 5.0, 14.87], [2.16, 6.25, 15.74], [4.33, 2.5, 15.74], [-2.16, 6.25, 15.74], [0.0, 2.5, 15.74], [2.16, 6.25, 18.4], [4.33, 2.5, 18.4], [-2.16, 6.25, 18.4], [0.0, 2.5, 18.4], [6.49, 1.25, 19.27], [4.33, 5.0, 19.27], [2.16, 1.25, 19.27], [0.0, 5.0, 19.27], [6.49, 1.25, 21.92], [4.33, 5.0, 21.92], [2.16, 1.25, 21.92], [0.0, 5.0, 21.92], [2.16, 6.25, 22.79], [4.33, 2.5, 22.79], [-2.16, 6.25, 22.79], [0.0, 2.5, 22.79], [2.23, 6.36, 25.41], [4.29, 2.4, 25.46], [-2.25, 6.14, 25.45], [0.05, 2.61, 25.45], [6.56, 1.36, 26.34], [4.21, 4.89, 26.32], [2.09, 1.14, 26.26], [0.06, 5.15, 26.23], [6.78, 1.18, 28.96], [4.11, 4.87, 28.96], [2.11, 1.07, 28.93], [0.34, 5.38, 28.88], [4.44, 2.25, 29.19], [-2.17, 5.69, 29.38], [0.17, 2.85, 29.32], [1.15, 3.42, 49.2], [6.73, 1.84, 49.19], [6.94, 2.21, 47.34], [-0.84, 3.74, 47.37], [-0.34, 0.85, 47.29], [1.07, 3.3, 45.33], [6.74, 1.86, 45.34], [6.93, 2.21, 43.39], [-0.83, 3.7, 43.39], [-0.33, 0.87, 43.39], [1.05, 3.3, 41.43], [6.74, 1.86, 41.43], [6.93, 2.21, 39.47], [-0.83, 3.7, 39.47], [-0.33, 0.87, 39.47], [1.05, 3.3, 37.51], [6.74, 1.86, 37.51], [6.93, 2.21, 35.56], [-0.85, 3.72, 35.58], [-0.32, 0.89, 35.53], [1.01, 3.26, 33.45], [6.72, 1.93, 33.57], [6.85, 2.07, 31.68], [-0.88, 3.55, 31.52], [-0.25, 0.88, 31.66], [-2.1, 5.3, 49.2], [3.48, 3.71, 49.19], [3.69, 4.08, 47.34], [4.57, 5.61, 47.37], [5.07, 2.72, 47.29], [-2.18, 5.17, 45.33], [3.49, 3.74, 45.34], [3.68, 4.08, 43.39], [4.58, 5.58, 43.39], [5.08, 2.74, 43.39], [-2.19, 5.17, 41.43], [3.5, 3.73, 41.43], [3.68, 4.08, 39.47], [4.58, 5.58, 39.47], [5.08, 2.74, 39.47], [-2.19, 5.17, 37.51], [3.5, 3.73, 37.51], [3.68, 4.08, 35.57], [4.57, 5.59, 35.55], [5.09, 2.75, 35.58], [-2.18, 5.1, 33.52], [3.52, 3.75, 33.62], [3.7, 4.15, 31.78], [4.62, 5.62, 31.94], [5.02, 2.78, 31.5], [4.4, 1.55, 49.2], [-3.01, 7.46, 49.19], [1.53, 0.34, 47.34], [2.41, 1.86, 47.37], [-1.42, 6.47, 47.29], [4.32, 1.42, 45.33], [-3.0, 7.48, 45.34], [1.52, 0.33, 43.39], [2.42, 1.83, 43.39], [-1.41, 6.49, 43.39], [4.3, 1.42, 41.43], [-3.0, 7.48, 41.43], [1.52, 0.33, 39.47], [2.42, 1.83, 39.47], [-1.41, 6.49, 39.47], [4.3, 1.42, 37.51], [-3.0, 7.48, 37.51], [1.53, 0.33, 35.59], [2.4, 1.85, 35.56], [-1.4, 6.49, 35.58], [4.26, 1.39, 33.56], [-2.91, 7.46, 33.64], [1.54, 0.36, 31.81], [2.38, 1.88, 31.92], [-1.42, 6.5, 31.47], [3.31, 7.17, 49.2], [0.23, 5.59, 49.19], [0.45, 5.96, 47.34], [1.33, 7.49, 47.37], [1.82, 4.59, 47.29], [3.23, 7.04, 45.33], [0.25, 5.61, 45.34], [0.43, 5.96, 43.39], [1.33, 7.45, 43.39], [1.84, 4.62, 43.39], [3.22, 7.05, 41.43], [0.25, 5.61, 41.43], [0.43, 5.96, 39.47], [1.33, 7.45, 39.47], [1.84, 4.62, 39.47], [3.22, 7.05, 37.51], [0.25, 5.61, 37.51], [0.44, 5.95, 35.56], [1.31, 7.47, 35.57], [1.84, 4.64, 35.54], [3.22, 6.98, 33.55], [0.23, 5.68, 33.55], [0.48, 6.01, 31.68], [5.64, 0.03, 31.75], [1.89, 4.7, 31.63]], "relaxed_positions_A": [[6.49, 3.73, 6.8], [6.5, 1.34, 7.82], [4.42, 4.94, 7.83], [2.17, 1.25, 7.59], [-0.09, 4.95, 7.81], [2.17, 6.24, 8.49], [4.15, 2.38, 8.79], [-2.16, 6.46, 8.79], [0.19, 2.4, 8.79], [2.16, 6.25, 11.21], [4.32, 2.49, 11.41], [-2.16, 6.26, 11.41], [0.01, 2.49, 11.41], [6.49, 1.25, 12.22], [4.33, 5.0, 12.22], [2.16, 1.25, 12.22], [0.0, 5.0, 12.22], [6.49, 1.25, 14.87], [4.33, 5.0, 14.87], [2.16, 1.25, 14.87], [0.0, 5.0, 14.87], [2.16, 6.25, 15.74], [4.33, 2.5, 15.74], [-2.16, 6.25, 15.74], [0.0, 2.5, 15.74], [2.16, 6.25, 18.4], [4.33, 2.5, 18.4], [-2.16, 6.25, 18.4], [0.0, 2.5, 18.4], [6.49, 1.25, 19.27], [4.33, 5.0, 19.27], [2.16, 1.25, 19.27], [0.0, 5.0, 19.27], [6.49, 1.25, 21.92], [4.33, 5.0, 21.92], [2.16, 1.25, 21.92], [0.0, 5.0, 21.92], [2.16, 6.25, 22.79], [4.33, 2.5, 22.79], [-2.16, 6.25, 22.79], [0.0, 2.5, 22.79], [2.23, 6.38, 25.41], [4.28, 2.39, 25.44], [-2.25, 6.14, 25.44], [0.05, 2.63, 25.44], [6.56, 1.39, 26.36], [4.2, 4.88, 26.33], [2.07, 1.14, 26.28], [0.06, 5.17, 26.25], [6.81, 1.15, 28.97], [4.08, 4.79, 28.96], [2.08, 1.01, 28.93], [0.32, 5.38, 28.89], [4.43, 2.15, 29.27], [-2.2, 5.61, 29.45], [0.19, 2.84, 29.4], [1.15, 3.44, 49.22], [6.73, 1.85, 49.2], [6.94, 2.22, 47.36], [-0.83, 3.75, 47.38], [-0.34, 0.86, 47.3], [1.07, 3.31, 45.34], [6.74, 1.87, 45.35], [6.93, 2.22, 43.4], [-0.83, 3.71, 43.4], [-0.32, 0.88, 43.4], [1.06, 3.31, 41.44], [6.74, 1.87, 41.44], [6.93, 2.22, 39.48], [-0.83, 3.71, 39.48], [-0.32, 0.88, 39.48], [1.06, 3.31, 37.52], [6.74, 1.87, 37.52], [6.93, 2.22, 35.58], [-0.85, 3.73, 35.59], [-0.31, 0.9, 35.54], [1.02, 3.27, 33.48], [6.72, 1.94, 33.59], [6.85, 2.07, 31.71], [-0.89, 3.55, 31.52], [-0.26, 0.88, 31.68], [-2.09, 5.31, 49.22], [3.48, 3.73, 49.2], [3.7, 4.1, 47.36], [4.58, 5.62, 47.38], [5.07, 2.73, 47.3], [-2.18, 5.18, 45.34], [3.5, 3.75, 45.35], [3.68, 4.09, 43.4], [4.58, 5.59, 43.4], [5.09, 2.76, 43.4], [-2.19, 5.18, 41.44], [3.5, 3.74, 41.44], [3.68, 4.09, 39.48], [4.58, 5.59, 39.48], [5.09, 2.76, 39.48], [-2.19, 5.18, 37.52], [3.5, 3.74, 37.52], [3.68, 4.09, 35.59], [4.58, 5.6, 35.55], [5.09, 2.77, 35.58], [-2.19, 5.11, 33.56], [3.53, 3.76, 33.63], [3.7, 4.16, 31.78], [4.62, 5.63, 31.93], [5.02, 2.77, 31.5], [4.4, 1.56, 49.22], [-3.01, 7.48, 49.2], [1.53, 0.35, 47.36], [2.41, 1.87, 47.38], [-1.42, 6.48, 47.3], [4.32, 1.43, 45.34], [-3.0, 7.5, 45.35], [1.52, 0.35, 43.4], [2.42, 1.84, 43.4], [-1.41, 6.5, 43.4], [4.3, 1.44, 41.44], [-2.99, 7.49, 41.44], [1.52, 0.35, 39.48], [2.42, 1.84, 39.48], [-1.41, 6.5, 39.48], [4.3, 1.44, 37.52], [-2.99, 7.49, 37.52], [1.53, 0.34, 35.6], [2.41, 1.86, 35.56], [-1.4, 6.51, 35.59], [4.25, 1.39, 33.59], [-2.92, 7.46, 33.65], [1.53, 0.35, 31.82], [2.37, 1.88, 31.92], [-1.42, 6.5, 31.49], [3.32, 7.19, 49.22], [0.24, 5.6, 49.2], [0.45, 5.97, 47.36], [1.33, 7.5, 47.38], [1.83, 4.61, 47.3], [3.24, 7.06, 45.34], [0.25, 5.62, 45.35], [0.44, 5.97, 43.4], [1.33, 7.46, 43.4], [1.84, 4.63, 43.4], [3.22, 7.06, 41.44], [0.25, 5.62, 41.44], [0.44, 5.97, 39.48], [1.33, 7.46, 39.48], [1.84, 4.63, 39.48], [3.22, 7.06, 37.52], [0.25, 5.62, 37.52], [0.44, 5.96, 35.58], [1.32, 7.48, 35.58], [1.85, 4.66, 35.55], [3.22, 6.98, 33.57], [0.22, 5.69, 33.56], [0.48, 6.01, 31.7], [5.64, 0.03, 31.77], [1.88, 4.7, 31.64]], "largest_force_eV_per_A": 0.065}, "notes_on_the_results": {"warnings": ["The slab of CdSe carries a field, by which its levels are put 0.18 eV higher at the interface than in its middle. The values are less sure for that.", "CdSe's bare levels, and so the dipole, are those of its partly filled plane, and may be far from a real surface's. So may the line-up, where the crystals hardly bond.", "In the slab of PbTiO₃, the elements' potentials have shifted from the bulk's by amounts that differ by 0.39 eV, and their mean places its edges."]}, "run_times": ["structure search with the learned potential PET-MAD and D3 (156 atoms): 445 s on 16 vCPUs (AMD EPYC).", "r²SCAN+rVV10 potentials and edges of a bulk crystal in our DFT code, 2 runs (4 to 5 atoms): 4 to 6 s each on 16 vCPUs (AMD EPYC).", "HSE06 band edges of a bulk crystal in our DFT code, 2 runs (4 to 5 atoms): 10 to 26 s each on 16 vCPUs (AMD EPYC, Intel Xeon).", "r²SCAN+rVV10 relaxation of a slab in our DFT code, 7 runs (56 to 156 atoms): 51 to 2,075 s each on 16 vCPUs (AMD EPYC, Intel Xeon).", "r²SCAN+rVV10 single point of a slab in our DFT code, 7 runs (56 to 156 atoms): 70 to 844 s each on 16 vCPUs (AMD EPYC, Intel Xeon)."]}